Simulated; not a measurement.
{"property": "migration barrier, by several methods", "host": "SiGe", "host_structure": "ordered zinc-blende", "defect": "interstitial V", "charge": 2, "unpaired_electrons": 3, "definition": "The highest point of the lowest path that was found on which the guest can travel without end in at least one direction, counted from the defect's lowest form (a form is a relaxed local minimum), at a fixed charge and spin. As for diffusion in equilibrium, the path needn't pass through that form, though a guest that starts there has to get out of it first. The guest may take a host atom's site while that atom stays beside it (within 3.3 Å for the lowest form, unless the path has a lower one, and about 4.7 Å on the way, or 0.3 Å more in the larger cell). It leaves out the energy to form the defect, and any trapping at others. That path is r²SCAN's, for travel in all three dimensions. A rough first look in r²SCAN tried the charges +2, +1 and 0. This one was taken as the lowest of those over part of the gap. It needn't be the stable one at a given Fermi level.", "in_every_method": "The structures are r²SCAN's, in fixed supercells on the host's r²SCAN lattice, and the other methods' values are at those. A method shares the doubts of those that it builds on. There is no zero-point, thermal or spin–orbit term, and the two functionals have no added dispersion term. The number of unpaired electrons is held. A charged cell has a uniform background, and no correction, which would nearly cancel in a barrier.", "check_against_measurements": "The measured barriers were of guests and vacancies, mostly in silicon, all under 2.1 eV, and none of a halogen. RPA+ and CCSD(T) came no nearer than r²SCAN. The search can miss a lower form or path, which no later method would mend, and a measured barrier can include trapping or be along a harder direction.", "methods": [{"method": "r²SCAN", "program": "dft", "how": "Plane-wave PAW DFT, on the host's r²SCAN lattice, with the supercell fixed and all atoms free. Forms were relaxed from many starts and joined by climbing-image elastic bands, in r²SCAN at 420 eV, in 64 sites with 2×2×2 k-points. The search then went on from its low forms and hops in 216 sites with one mean-value k-point. In all it took 93 relaxations and 36 bands in r²SCAN. r²SCAN's barrier is from single points on the deciding structures, at 520 eV with 2×2×2 k-points. Those runs were made earlier, and aren't among the times below.", "known_error": "It missed 20 measured barriers in covalent semiconductors by 0.11 eV on average (at worst 0.75 too low).", "barrier_eV": 1.45}, {"method": "HSE06", "program": "dft", "how": "r²SCAN's value, plus the change from r²SCAN to HSE06 in self-consistent single points, in 64 sites at 520 eV with 2×2×2 k-points.", "known_error": "It missed 20 measured barriers in covalent semiconductors by 0.14 eV on average (at worst 0.76 too low).", "barrier_eV": 1.45}, {"method": "RPA+ on r²SCAN's orbitals", "program": "dft", "how": "r²SCAN's value, plus the change from r²SCAN to exact exchange with random-phase correlation and a local short-range correction, evaluated once on r²SCAN's orbitals. That is for the whole cell of 64 sites at 500 eV, without the cores' correlation, at the one k-point (½, ½, 0).", "known_error": "It missed 19 measured barriers in covalent semiconductors by 0.11 eV on average (at worst 0.78 too low). Another k-point moved its change by up to 0.24 eV in a test with a small gap, and by 0.03 or less in four others.", "barrier_eV": 1.48, "each_run_with_its_scf": ["22.4 minutes on 32 vCPUs, with 23 GiB", "26.5 minutes on 32 vCPUs, with 23 GiB"]}, {"method": "RPA+ on HSE06's orbitals", "program": "dft", "how": "HSE06's value, plus the change from HSE06 to exact exchange with random-phase correlation and a local short-range correction, evaluated once on HSE06's orbitals. That is for the whole cell of 64 sites at 500 eV, without the cores' correlation, at the one k-point (½, ½, 0).", "known_error": "It missed 20 measured barriers in covalent semiconductors by 0.11 eV on average (at worst 0.77 too low). Other k-points moved its change by up to 0.05 eV in five hops in Si and Ge.", "barrier_eV": 1.46, "each_run_with_its_scf": ["27.4 minutes on 32 vCPUs, with 32 GiB", "32.9 minutes on 32 vCPUs, with 33 GiB"]}, {"method": "CCSD(T) embedded in RPA+", "program": "dft", "how": "The value in RPA+ on HSE06's orbitals, plus the change when coupled cluster with singles, doubles and perturbative triples replaces it for a region around the defect, in the same cell and at the same k-point. It keeps about 8 to 11 virtual natural orbitals for each occupied one, with an MP2 correction for more. The rest of the crystal stays in RPA+.", "known_error": "It missed 20 measured barriers in covalent semiconductors by 0.11 eV on average (at worst 0.73 too low). A larger region or more virtual orbitals moved it by up to 0.03 eV in five simple closed-shell hops.", "why_null": "It wasn't run, since a region of whole shells, with all the nearest neighbours of the atoms that change, would have over about 33 occupied orbitals, the limit that was set for these machines' memory.", "barrier_eV": null}], "structures": {"about": "r²SCAN's places in the smaller cell, in Å, of the atoms near the change, at the minimum and then at the saddle, where like atoms are paired by nearness. The saddle needn't lie beside the minimum, so the arrows needn't show a single hop, and an atom's periodic image may be nearer to the guest than the place that is shown.", "unit_cell_ang": [[5.545, 0.0, 0.0], [0.0, 5.545, 0.0], [0.0, 0.0, 5.545]], "supercell_ang": [[0.0, 0.0, 11.09], [11.09, 0.0, 0.0], [0.0, 11.09, 0.0]], "atoms": ["V 0.00 0.00 0.00 → -0.66 -0.67 -0.69", "Si -1.44 -1.44 1.44 → -1.41 -1.41 1.49", "Ge 0.00 0.00 -2.81 → 0.04 0.04 -2.93", "Si -1.44 1.44 -1.44 → -1.49 1.55 -1.39", "Si 1.44 -1.44 -1.44 → 1.55 -1.49 -1.39", "Si 1.44 1.44 1.44 → 1.37 1.37 1.37", "Ge -2.81 0.00 0.00 → -2.95 0.10 0.02", "Ge 0.00 -2.81 0.00 → 0.10 -2.95 0.02", "Ge 0.00 2.81 0.00 → 0.00 2.80 0.01", "Ge 2.81 0.00 0.00 → 2.80 -0.01 0.01", "Ge 0.00 0.00 2.81 → 0.01 0.01 2.80"]}, "run_times": ["r²SCAN single point, in the DFT code, 2 runs (65 atoms): 38 to 45 s each on 16 vCPUs (AMD EPYC).", "HSE06 single point, in the DFT code, 2 runs (65 atoms): 382 to 429 s each on 16 vCPUs (AMD EPYC).", "RPA+ single point on r²SCAN's orbitals, in the DFT code, 2 runs (65 atoms): 1,344 to 1,591 s each on 32 vCPUs (AMD EPYC).", "RPA+ single point on HSE06's orbitals, in the DFT code, 2 runs (65 atoms): 1,647 to 1,975 s each on 32 vCPUs (AMD EPYC)."]}